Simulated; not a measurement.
{"property": "local vibrational modes of a defect", "host": "orthorhombic Si₂N₂O", "formula": "Si2N2O", "defect": "Al on a site of Si paired with P on a site of Si", "symbol": "Al_Si–P_Si", "charge": "0", "space_group_of_the_host": "Cmc2_1", "series": ["Local modes of P on a site of Si paired with another defect, in orthorhombic Si₂N₂O", "Local modes of Al_Si–P_Si in orthorhombic Si₂N₂O, by charge", "Local modes of Al_Si–P_Si(0) across hosts"], "method": "Every value is calculated by DFT, and not measured, in the plane-wave PAW program VASP 6.6.1, and is in the meta-GGA r²SCAN unless it's under another method's name. The cell has 80 sites, on the lattice of r²SCAN in our DFT code, with one mean-value k-point, a cutoff of 500 eV and the PAW files Al, N_GW_new, O_GW_new, P_GW and Si. Each run began with a rough one in PBEsol. The form and spin that it starts from were the lowest at this charge in HSE06, in a search of many sites, shapes and spins in our DFT code, on an earlier build, in which this charge is stable for some Fermi levels. That leaves out states whose carrier spreads into the host's bands. Such a search misses a lower form in about 4% of cases. r²SCAN relaxed that start, and moved the light atom (P#1) by ±0.02 Å along three axes. The other force constants began as the perfect supercell's in r²SCAN, with guessed springs for new bonds. Those that a local mode needs were then calculated, by further moves along it, until at least 95% of it lay along calculated moves. That analysis is by our own code. To compare methods, the screened hybrid HSE06 and the GGAs PBEsol and RPBE were each set to relax the defect in that cell, and to move one light atom there along its stiffest axis. All keep that one lattice. Each method's own would change its values. There is no dispersion term, spin–orbit coupling, temperature or zero-point expansion of the lattice.", "lab_check": "For modes of heavier atoms, r²SCAN passed a check against 45 measured lines in semiconductors, with none in an oxide. It found no mode for one. Its harmonic values of the rest were 2.0% off on average and 9% at worst, and its changes between defects in one host were 8% off, with the right sign in 269 of the 270 that were over 3%. HSE06 was about 2% off, and PBEsol and RPBE 3 to 4% too low. Over both H and heavier atoms, 45 isotope shifts were 4.6% off. Most of the measured lines were read in abstracts, reviews and tables, and no mode in a gap of the host's bands was among them.", "known_error": "In 95 defects in oxides, nitrides and other crystals with wide gaps, a cell of about twice this size changed local modes by 0.5% on average and 2.6% at most, but for one that relaxed otherwise. A 2×2×2 k-mesh changed those of about 120 defects by 0.2% on average and 3% at most. Harder PAW files at 950 eV changed 115 defects' modes by 0.5% on average and 7% at most. Moving every atom changed three defects' by at most 0.2%. A mode near a band's edge can count as local in one cell and not in another, and one can be missed if it's weakly localised, above all in a gap, or if it lies mostly on a displaced neighbour. Under 1,000 cm⁻¹ HSE06's values, which come from its forces, are now and then rough. ", "definitions": "A local mode here lies outside the perfect crystal's phonon bands (over 1% above their top, or in a gap and 2.5% clear of them), and has at least 30% of its kinetic energy on the light atoms and their neighbours. The defect's other atoms may have modes of their own, which are given apart, and only where they were calculated and lie over 2% above the bands. The point group is that of the atoms within about 3 Å of the defect, to 0.05 Å. Modes that it makes degenerate are given as one, at their mean, since the cell's shape and its k-points can split them, and can lower the point group too. Wavenumbers are harmonic unless they're called anharmonic, and are for each element's commonest isotope. Whether a mode shows in infrared absorption or Raman scattering isn't calculated. A light atom's force constants and own wavenumbers are with every other atom held, along its three principal axes, and aren't lines of a spectrum. Its quartiles are those of the wavenumbers among which its kinetic energy along that axis is shared once all atoms move. Inside the host's bands these are rough, since they rest mostly on the perfect crystal's force constants, and are no sharp lines. A small v is a vacancy.", "structure_in_r²SCAN": {"shape": "One Al lies on a 4-fold site of Si, with 1 O at 1.77 Å and 3 N at 1.81 to 1.83 Å. One P lies on a 4-fold site of Si, with 1 O at 1.52 Å and 3 N at 1.65 Å. Those two atoms are 3.17 Å apart.", "point_group": "C1", "atoms_Å": {"P#1": "0.000 0.000 0.000", "O#2": "-1.453 0.359 0.254", "N#3": "0.340 -0.155 -1.605", "N#4": "0.914 1.185 0.704", "N#5": "0.325 -1.454 0.719", "Al#6": "-3.172 0.024 -0.027"}, "largest_force_left_eV/Å": 0.002}, "electrons_in_r²SCAN": {"net_spin_μB": 0, "least_gap_within_one_spin_at_the_k_point_eV": 6.03, "energies_of_other_net_spins_above_it_unrelaxed_eV": {"2 μB": 6.07}}, "top_of_the_host's_phonon_bands_in_r²SCAN": "1209 cm⁻¹, from the force constants of a perfect cell of 160 sites. Those lack the long-range field of the longest longitudinal optical waves, which may lie higher, or in a gap. Without that field a gap among the optical bands can also close, and a mode in it then isn't listed.", "local_modes": "In r²SCAN none was found about P#1, whose motion is shared among the host's own modes, or only weakly localised.", "light_atoms_in_r²SCAN": [{"atom": "P#1", "neighbours_Å": {"O#2": 1.518, "N#3": 1.649, "N#4": 1.653, "N#5": 1.654}, "principal_axes": [{"axis": "-0.93 0.23 0.29", "force_constant_eV/Å²": 63.6, "own_wavenumber_cm⁻¹": 747, "quartiles_cm⁻¹": [300, 640, 1070]}, {"axis": "0.33 0.15 0.93", "force_constant_eV/Å²": 48.0, "own_wavenumber_cm⁻¹": 649, "quartiles_cm⁻¹": [350, 580, 750]}, {"axis": "-0.17 -0.96 0.21", "force_constant_eV/Å²": 46.9, "own_wavenumber_cm⁻¹": 642, "quartiles_cm⁻¹": [380, 550, 730]}]}], "own_wavenumber_of_P#1_along_its_stiffest_axis": {"by_method_cm⁻¹": {"r²SCAN": 747, "HSE06": 758, "PBEsol": 734, "RPBE": 725}, "methods'_range_as_%_of_their_mean": 4.6}, "bonds_by_method_Å": {"P#1–O#2": {"r²SCAN": 1.518, "HSE06": 1.514, "PBEsol": 1.527, "RPBE": 1.535}}, "host_crystal": {"primitive_cell_Å": ["0.0000 0.0000 4.8559", "4.4423 2.7505 0.0000", "-4.4423 2.7505 0.0000"], "supercell_matrices": {"80 sites": [[0, 2, 0], [1, -1, -2], [-2, 1, 0]]}}, "run_times": ["r²SCAN relaxation, force constants and local modes, in VASP, in the small cell (80 atoms): 1,505 s on 16 vCPUs (AMD EPYC).", "HSE06 relaxation and displacements, in VASP, in the small cell (80 atoms): 616 s on 32 vCPUs (Intel Xeon).", "PBEsol relaxation and displacements, in VASP, in the small cell (80 atoms): 150 s on 16 vCPUs (AMD EPYC).", "RPBE relaxation and displacements, in VASP, in the small cell (80 atoms): 321 s on 16 vCPUs (AMD EPYC).", "r²SCAN single point at another spin, in VASP, in the small cell (80 atoms): 185 s on 16 vCPUs (AMD EPYC)."]}